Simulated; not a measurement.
{"reaction": "Si(OCH3)4 + SiH4 → CH3OSi(OCH3)(SiH3)OCH3 + CH3OH", "what": "Silylation in the gas: the SiH3 of SiH4 takes the place of CH3O on Si, and that leaves with its H.", "about": "One reaction of two uncharged molecules in the gas. The first is a precursor for atomic layer or chemical vapour deposition, a fragment of one or the product of its earlier exchanges, and the other a co-reactant, etchant, by-product or radical that it may meet. Such reactions run where doses overlap, and are only analogues of those on a surface. The reaction was listed by rule, so the same pair may react faster in another way, and its molecules may never have been made. Each is taken as a monomer, though some, such as BH3 and many of Al's, dimerise. Formulas show which atoms are joined, and no multiple bonds.", "method": {"program": "PySCF 2.15.1, in Gaussian basis sets with density fitting. Elements beyond Kr have scalar-relativistic core potentials, and lighter ones no relativity.", "search": "The learned potential OrbMol-v2 searched each molecule's shapes, conformers and spins. It sought the path from random guesses with the bonds half made, and by drawing the free molecules together, and followed each saddle down on both sides. Isomers of one complex are taken to interconvert freely.", "structures": "The lowest few forms of each molecule and the lowest path's saddles were relaxed in ωB97X-D3(BJ), in def2-TZVP with def2-SVP on C and H. So were that path's intermediates, and the reactants' complex and the deepest one where the potential binds them by over 34 kJ/mol, in one whole spin. That functional also gave the harmonic vibrations (by finite differences), the dipoles, the Mayer bond orders and the Hirshfeld charges, whose free atoms are spherical, spin-restricted Hartree–Fock ones.", "energies": "Single points on those structures in def2-TZVPD, with no counterpoise correction. ωB97M-V is the main method, and each molecule has the spin that is lowest in it. Open shells are unrestricted, and so is a singlet saddle, pair's complex or molecule with a partly filled d shell, where ωB97X-D3(BJ) finds that lower. Those states were tested for stability only in that functional, from which the others start. The d⁰ molecules of Cr, Ru and Os were tested too, unless a doubt says otherwise, but are taken as open shells only where all four functionals prefer that by 8 kJ/mol or more, since exact exchange favours it. Other singlet molecules are restricted and untested. r²SCAN has no exact exchange, and usually puts barriers too low. Spin–orbit coupling is left out, but for the levels of free O, OH and halogen atoms, which are from separate first-order PBE0 runs in our DFT code.", "CCSD(T)": "On restricted Hartree–Fock orbitals with a frozen core, in def2-TZVPP, plus MP2's change on going to def2-QZVPP. It isn't extrapolated to a complete basis. Transition metals' outer s and p shells, and the d shells of Ga to Br and In to I, are correlated in these valence bases with no counterpoise correction, which overbinds their saddles and complexes (by up to 26 kJ/mol, or 39%, in a few tests in MP2).", "thermal_terms": "Ideal gases at 1 bar, of rigid rotors with unscaled harmonic vibrations, each in one conformer. The entropy of modes under about 100 cm⁻¹ is damped by Grimme's formula. All the methods share these terms.", "rates": "Transition-state theory from the free reactants over each saddle, with Eckart's tunnelling. That is in series with their meeting, as hard spheres 5 Å across, and with the products' parting, by detailed balance with such a meeting (or for a single product, with its falling apart at kT/h). They're forward rates, in the limit of high pressure, with any complex in a steady state. An error of 10 kJ/mol changes one eightfold at 300 °C. The shared entropies' error can be tenfold too, and isn't in the spread."}, "known_errors": ["Against measurements on small molecules, ωB97M-V missed three of our five marks. Its reaction enthalpies are off by 7 kJ/mol on average (8%) in 27 cases with no transition metal, which passed, and by 20 (24%) in 14 with one, which missed. Its 16 rates of abstraction are off threefold on average, which passed. Its 12 other rates are off twentyfold, and their changes between like cases by 106%, which missed. The worst are its only two of transition metals: Ti(NMe2)4 with NH3 is ten million times too slow, for no known reason, and Fe(CO)4 with H2, which changes spin, 20,000 times too fast. Its 20 activation energies are off by 7 kJ/mol (42%), which missed. In that order CCSD(T), which lacks that Ti case, is off by 6%, 16%, elevenfold, eightfold and 21%. Four more cases have no calculated rate. Nearly all the rates are of silanes and germanes, and none is of Mo, W, Ru, Rh or Ir, nor of an exchange between centres, a silylation, an addition to an oxo or a transfer of O.", "In 47 random cases with a rate, most of them small, a separate search from other random starts gave one over ten times higher in 1 (2%), by 300,000 times, and over ten times lower in 2.", "DFT refines only the potential's lowest saddle for a stage, unless that fails. "], "molecules": {"Si(OCH3)4": {"spin": "singlet", "reacting_bonds": ["Si–O 1.63 Å, order 1.21"], "charges_e": ["Si +0.55"], "dipole_D": 0.01, "symmetry_number": 2}, "SiH4": {"spin": "singlet", "reacting_bonds": ["H–Si 1.48 Å, order 0.96"], "dipole_D": 0.0, "symmetry_number": 12}, "CH3OSi(OCH3)(SiH3)OCH3": {"spin": "singlet", "reacting_bonds": ["Si–Si 2.33 Å, order 0.94"], "charges_e": ["Si +0.42"], "dipole_D": 1.58, "symmetry_number": 1}, "CH3OH": {"spin": "singlet", "reacting_bonds": ["H–O 0.96 Å, order 0.98"], "dipole_D": 1.78, "symmetry_number": 1}}, "reaction_enthalpy_at_298_K_kJ_mol": {"ωB97M-V": 140.9, "PW6B95-D3(BJ)": 131.3, "PBE0-D3(BJ)": 119.4, "r²SCAN-D4": 134.3, "CCSD(T)": 138.4, "range": "21.5 kJ/mol, 16% of their mean size", "signs": "agree"}, "of_which_zero_point_kJ_mol": 5.0, "reaction_entropy_at_298_K_J_mol_K": 43.9, "ωB97M-V_reaction_free_energy_at_1_bar_kJ_mol": {"100 °C": 124.4, "200 °C": 119.7, "300 °C": 115.0, "400 °C": 110.2}, "paths": [{"whole_spin": "singlet", "tries": 176, "path": "The lowest found. A lower one may exist.", "stages": [{"saddle_between": "the reactants' complex and the products' complex, by descents on the potential, whose saddle is like this one", "imaginary_mode_cm-1": "491i", "enthalpy_over_the_free_reactants_at_298_K_kJ_mol": {"ωB97M-V": 254.5, "PW6B95-D3(BJ)": 247.5, "PBE0-D3(BJ)": 233.8, "r²SCAN-D4": 240.2, "range": "20.7 kJ/mol, 8% of their mean size", "signs": "agree"}, "of_which_zero_point_kJ_mol": 3.5, "entropy_at_298_K_J_mol_K": -149.9, "parting": ["Si–O 1.83 Å, order 0.67", "H–Si 2.08 Å, order 0.28"], "forming": ["Si–Si 2.80 Å, order 0.58", "H–O 1.07 Å, order 0.65"], "charge_on_the_first_reactants_atoms_e": 0.15, "structure_Å": "C 0.00 0.00 0.00; H -0.18 0.83 0.71; H 0.99 -0.44 0.21; H 0.00 0.40 -1.02; O -0.96 -1.03 0.14; Si -2.58 -1.01 0.32; O -3.69 -0.74 -0.85; C -4.31 -1.75 -1.64; H -3.56 -2.40 -2.12; H -4.91 -1.25 -2.41; H -4.97 -2.39 -1.02; O -3.08 -0.52 2.01; C -4.42 -0.86 2.45; H -5.16 -0.38 1.79; H -4.54 -0.51 3.49; H -4.52 -1.95 2.40; O -2.85 -2.62 0.58; C -2.02 -3.42 1.40; H -2.45 -4.44 1.45; H -1.00 -3.49 0.99; H -1.96 -3.02 2.42; Si -2.68 1.78 0.05; H -4.07 2.34 -0.10; H -2.98 0.47 1.64; H -1.90 2.87 0.73; H -2.12 1.73 -1.33"}]}], "rates": {"°C": [100, 200, 300, 400], "log10_rate_constant_cm3_per_molecule_and_s": {"ωB97M-V": [-49.7, -41.9, -36.8, -33.1], "PW6B95-D3(BJ)": [-48.7, -41.1, -36.1, -32.6], "PBE0-D3(BJ)": [-46.8, -39.6, -34.9, -31.5], "r²SCAN-D4": [-47.7, -40.3, -35.5, -32.0], "range": [2.9, 2.3, 1.9, 1.6]}, "ωB97M-V_log10_chance_per_collision": [-40.3, -32.6, -27.5, -23.9], "ωB97M-V_limited_at_300_°C_by": "a saddle", "ωB97M-V_tunnelling_factor_at_the_highest_saddle": [1.2, 1.1, 1.1, 1.0]}, "run_times": ["search over shapes, conformers and spins, with the learned potential OrbMol-v2, 4 runs (5 to 21 atoms): 12 to 131 s each on 4 vCPUs (AMD EPYC, Intel Xeon).", "ωB97X-D3(BJ) relaxations and vibrations, and single points in four functionals, in PySCF, 2 runs (20 to 21 atoms): 1,217 to 2,691 s each on 8 vCPUs (AMD EPYC, Intel Xeon).", "ωB97X-D3(BJ) relaxations and vibrations, and single points in four functionals, in PySCF, 2 runs (5 to 6 atoms): 24 to 31 s each on 4 vCPUs (AMD EPYC).", "search for a reaction's path, with the learned potential OrbMol-v2, 2 runs (26 atoms): 1,489 to 2,229 s each on 16 vCPUs (AMD EPYC).", "ωB97X-D3(BJ) saddle search and vibrations, and single points in four functionals, in PySCF (26 atoms): 2,332 s on 16 vCPUs (Intel Xeon).", "CCSD(T) in a triple-zeta basis, and MP2 in that and a quadruple-zeta one, in PySCF, 2 runs (20 to 21 atoms): 2,106 to 3,160 s each on 32 vCPUs (AMD EPYC).", "CCSD(T) in a triple-zeta basis, and MP2 in that and a quadruple-zeta one, in PySCF, 2 runs (5 to 6 atoms): 21 to 38 s each on 4 vCPUs (AMD EPYC)."]}